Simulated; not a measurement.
{"material": "C2/m CoGe(100) on P-3m1 HfSe₂(0001)", "family": "metals on semiconductors and insulators", "design": {"substrate": "HfSe2", "film": "CoGe", "fit": 1}, "method": "One abrupt interface between two stoichiometric slabs in vacuum, at 0 K, with the film strained to the substrate. Indices are on the axes of each space group's standard setting. Each crystal was relaxed beforehand in r²SCAN+rVV10 in VASP. The learned potential PET-MAD ranked its faces and endings, and with D3 chose the arrangement, and but for magnetic metals and some other magnets set the film's thinning and inner displacements and each slab's far face, which DFT holds as they are. r²SCAN+rVV10 in our DFT code (PAW, 480 eV, dipole correction) relaxed up to 6 Å on each side of the interface, and the same atoms of each slab alone, for up to three pairs of endings. The values are those of the pair with the highest work of separation less the cost of its two cuts, which is the potential's less what the bare slabs gain in DFT. Band edges are those of the unstrained bulk crystals in HSE06, plus any spin–orbit shift from r²SCAN in VASP, lined up by the atoms' potentials in each slab's middle, and followed to the interface along any field there.", "check_against_measurements": {"summary": "The barriers were compared with published measurements on 249 pairs, whatever face was measured and with a pair's two barriers related by its measured gap, and were 0.45 eV off for electrons and 0.53 for holes (root mean square), with the largest misses on wide gaps. Their differences between two substrates under one metal beat predicting none, though for electrons only narrowly without the gaps of over 5 eV, but those between two metals on one substrate didn't: they were 0.44 eV off against 0.38, though 70% of those measured at 0.2 eV or more had the right sign. The works were compared with those of 62 pairs, mostly from liquid drops on ceramics or glass and then raised by 28% (the median by which the solid metals' calculated surface energies exceed their liquids' measured surface tensions), and were 0.76 J/m² too high on average, most of all on nitrides, SiC and diamond, and their differences were worse than predicting none (1.04 against 0.54 J/m²). The dipole is unchecked. Where two metals' barriers were calculated to differ by 0.65 eV or more, the measured difference was typically a third of that, so a ranking of metals is the calculation's, and may not hold in real contacts. The 25 electron barriers that were calculated at 0.6 eV or less, with 1.5 eV or more for holes, were 0.5 eV too low on average. About a fifth of the library was added after this comparison: most of its magnets, ordered alloys and semimetals, every crystal of over 24 atoms, and those with Pr, Nd or a noble gas. Eleven electron barriers with those metals, seven of them Cr's, were then 0.77 eV off, or 0.43 without Cr on BN, which was 2.2 eV too low. Three more were stopped unfinished.", "properties": {"electron barrier": {"bar": "missed, with an error in a change of substrate of 0.63 eV, against a bar of 0.40 and 1.31 for predicting no change", "least_change_taken_as_resolved": "0.65 eV"}, "hole barrier": {"bar": "missed, with an error in a change of substrate of 0.80 eV, against a bar of 0.40 and 1.71 for predicting no change", "least_change_taken_as_resolved": "0.8 eV"}}, "failed": {"a barrier's change between two metals on one substrate": "an error of 0.44 eV, against a bar of 0.40 and 0.38 for predicting no change", "work of separation": "an error in a change of 1.04 J/m², against a bar of 0.45 and 0.54 for predicting no change"}}, "known_limit": "Against measurements of liquid metals on crystals with a gap, this method's works of separation did worse than predicting no change. They are those of ideal, clean faces, and can be many times the measured ones, above all on diamond, SiC and nitrides.", "warnings": ["Nothing tests how far the two crystals would react in time, or whether this interface could be grown. Other faces, endings or oxygen contents can give very different values."], "caution": "Some of these results are doubtful; see the notes after them.", "substrate": {"formula": "HfSe2", "space_group": "P-3m1", "lattice_lengths_A": [3.755, 3.755, 6.19], "face": "(0001)", "cells_in_the_ending": 1, "outer_planes_before_relaxing": "Se, Hf at 1.6 Å", "on_the_relaxed_bare_face": "each element's outermost atom lies at a depth of 0.0 Å for Se and 1.6 Å for Hf", "hse06_gap_eV": 1.0, "r2scan_rvv10_gap_without_spin_orbit_coupling_eV": 0.78, "spin_orbit_coupling_included": true, "bare_ionisation_energy_eV": 5.86, "bare_electron_affinity_eV": 4.87}, "film": {"formula": "CoGe", "space_group": "C2/m", "lattice_lengths_A": [11.555, 3.704, 4.861], "face": "(100)", "cells_in_the_ending": 1, "outer_planes_before_relaxing": "CoGe, CoGe at 1.4 Å, Ge at 2.8 Å", "on_the_relaxed_bare_face": "each element's outermost atom lies at a depth of 0.0 Å for Ge and 0.4 Å for Co", "note": "The lattice lengths are the unstrained crystal's, and the bare levels the strained film's.", "bare_work_function_eV": 4.75}, "fit": "4 cells of CoGe(100) on 6 of HfSe₂(0001), with [010] along [11-20], in 73.3 Å² and 168 atoms; the film is strained by +1.4% and +0.3% in the plane and −0.9% along its normal", "values": {"electron_barrier_eV": 0.18, "hole_barrier_eV": 0.82, "work_of_separation_J_per_m2": 0.54, "shortest_distance_across_A": 2.43, "interface_dipole_eV": -0.3}, "standard_errors": {"electron_barrier_eV": 0.2, "hole_barrier_eV": 0.2, "interface_dipole_eV": 0.2}, "definitions": {"electron_barrier_eV": "The substrate's conduction edge less the Fermi level.", "hole_barrier_eV": "The Fermi level less the substrate's valence edge.", "work_of_separation_J_per_m2": "The energy to part the interface into two relaxed slabs, with the film still strained.", "shortest_distance_across_A": "The shortest distance between an atom of the substrate and one of the film.", "interface_dipole_eV": "How far joining raises the film's levels against the substrate's, from where a common vacuum level puts them.", "standard_errors": "Rough allowances for tied endings, a field in a slab, charge in r²SCAN's bands or a semimetal's gap on the k-mesh. They aren't statistical, and leave out the method's own error."}, "search": ["the learned potential PET-MAD, with D3's dispersion, relaxed 32 placings of 2 pairs of endings, and has a work of separation of 0.72 J/m² for this one", "HfSe₂ ends, before relaxing and in one cell of its face, in Se, Hf at 1.6 Å", "CoGe ends, before relaxing and in one cell of its face, in CoGe, CoGe at 1.4 Å, Ge at 2.8 Å"], "other_endings": ["in the same DFT with CoGe ending in Ge, Co₂ at 0.8 Å, Ge at 1.6 Å, CoGe at 3.0 Å, which ranks 0.06 J/m² behind: electron barrier 0.18 eV, hole barrier 0.82 eV, dipole −0.37 eV and work of separation 0.49 J/m², with a bare work function of 4.68 eV for CoGe and Co–Se nearest across (its joined cell's furthest atom, of Ge, moved 0.49 Å; less sure, for charge in r²SCAN's own bands)"], "bonding": "shortest distance across 2.43 Å (Co–Se, the film's atom first); contacts within 1.17 times their covalent radii and 0.7 Å of both atoms' shortest: Co–Se 6.8 per nm² at 2.43–2.66 Å, Ge–Se 2.7 per nm² at 2.69–2.79 Å, Co–Hf 1.4 per nm² at 3.02 Å", "structure": {"cell_A": [[3.755, 0.0, 0.0], [0.0, 19.51, 0.0], [0.0, 0.0, 53.76]], "symbols": "Se Hf Se Se Hf Se Se Hf Se Se Hf Se Se Hf Se Se Hf Se Se Hf Se Se Hf Se Se Hf Se Se Hf Se Se Hf Se Se Hf Se Se Hf Se Se Hf Se Se Hf Se Se Hf Se Se Hf Se Se Hf Se Se Hf Se Se Hf Se Se Hf Se Se Hf Se Se Hf Se Se Hf Se Ge Co Co Ge Ge Co Co Ge Ge Co Co Ge Ge Co Co Ge Ge Co Co Ge Ge Co Co Ge Ge Co Co Ge Ge Co Co Ge Ge Co Co Ge Ge Co Co Ge Ge Co Co Ge Ge Co Co Ge Ge Co Co Ge Ge Co Co Ge Ge Co Co Ge Ge Co Co Ge Ge Co Co Ge Ge Co Co Ge Ge Co Co Ge Ge Co Co Ge Ge Co Co Ge Ge Co Co Ge Ge Co Co Ge Ge Co Co Ge", "substrate_atoms": 72, "positions_from_the_learned_potential_A": [[1.87, 1.08, 7.17], [3.75, 19.5, 8.72], [3.75, 2.17, 10.27], [1.88, 1.08, 13.38], [0.0, 0.0, 14.94], [3.75, 2.17, 16.49], [1.88, 1.08, 19.57], [0.0, 0.0, 21.13], [3.75, 2.17, 22.68], [1.87, 1.2, 25.8], [3.75, 19.36, 27.15], [3.75, 1.75, 29.1], [3.75, 4.33, 7.17], [1.87, 3.25, 8.72], [1.88, 5.42, 10.27], [-0.0, 4.34, 13.38], [1.88, 3.25, 14.94], [1.88, 5.42, 16.49], [-0.0, 4.34, 19.57], [1.88, 3.25, 21.13], [1.88, 5.42, 22.68], [3.75, 4.53, 26.56], [1.87, 3.04, 27.64], [1.88, 5.12, 29.54], [1.87, 7.59, 7.17], [3.75, 6.5, 8.72], [3.75, 8.67, 10.27], [1.88, 7.59, 13.38], [-0.0, 6.5, 14.94], [3.75, 8.67, 16.49], [1.88, 7.59, 19.57], [-0.0, 6.5, 21.13], [3.75, 8.67, 22.68], [1.88, 7.48, 26.61], [0.0, 6.73, 28.35], [3.75, 9.32, 29.23], [3.75, 10.84, 7.17], [1.87, 9.75, 8.72], [1.88, 11.93, 10.27], [3.75, 10.84, 13.38], [1.88, 9.76, 14.94], [1.88, 11.92, 16.49], [3.75, 10.84, 19.57], [1.88, 9.76, 21.13], [1.88, 11.92, 22.68], [3.75, 10.81, 25.74], [1.87, 10.0, 27.39], [1.88, 12.22, 28.76], [1.87, 14.09, 7.17], [3.75, 13.0, 8.72], [3.75, 15.18, 10.27], [1.88, 14.09, 13.38], [-0.0, 13.01, 14.94], [-0.0, 15.17, 16.49], [1.88, 14.09, 19.57], [-0.0, 13.01, 21.13], [-0.0, 15.17, 22.68], [1.88, 14.13, 25.55], [3.75, 13.13, 27.11], [3.75, 15.22, 28.82], [3.75, 17.34, 7.17], [1.87, 16.25, 8.72], [1.88, 18.43, 10.27], [3.75, 17.34, 13.38], [1.88, 16.26, 14.94], [1.88, 18.43, 16.49], [3.75, 17.34, 19.57], [1.88, 16.26, 21.13], [1.88, 18.43, 22.68], [3.75, 17.31, 25.58], [1.87, 16.23, 27.14], [1.87, 18.31, 28.72], [3.75, 7.4, 46.59], [1.87, 6.23, 45.91], [1.87, 8.62, 45.96], [3.75, 4.95, 45.28], [1.88, 7.46, 43.89], [1.88, 5.02, 43.74], [3.75, 8.43, 42.61], [3.75, 5.99, 42.47], [1.88, 8.51, 41.18], [0.0, 7.25, 40.39], [3.75, 4.82, 40.39], [1.88, 6.0, 39.6], [3.75, 8.49, 38.3], [3.75, 6.05, 38.16], [1.88, 4.54, 36.97], [1.88, 6.98, 36.83], [3.75, 4.58, 35.55], [1.87, 8.23, 34.74], [1.87, 5.77, 34.76], [3.75, 6.99, 34.09], [1.87, 4.63, 32.67], [1.87, 6.94, 32.54], [3.75, 5.46, 31.01], [3.75, 7.81, 31.44], [3.75, 12.28, 46.59], [1.87, 11.1, 45.91], [1.87, 13.5, 45.96], [3.75, 9.83, 45.28], [1.88, 12.34, 43.89], [1.88, 9.9, 43.74], [3.75, 13.3, 42.61], [3.75, 10.87, 42.47], [1.88, 13.38, 41.18], [0.0, 12.13, 40.39], [3.75, 9.69, 40.39], [1.88, 10.88, 39.6], [3.75, 13.37, 38.3], [3.75, 10.92, 38.16], [1.88, 9.42, 36.97], [1.88, 11.85, 36.83], [3.75, 9.48, 35.52], [1.88, 13.11, 34.73], [1.88, 10.66, 34.73], [3.75, 11.88, 34.01], [1.88, 9.47, 32.61], [1.88, 11.88, 32.53], [3.75, 10.27, 31.42], [3.75, 12.75, 31.31], [3.75, 17.15, 46.59], [1.87, 15.98, 45.91], [1.87, 18.38, 45.96], [3.75, 14.71, 45.28], [1.88, 17.22, 43.89], [1.88, 14.77, 43.74], [3.75, 18.18, 42.61], [3.75, 15.74, 42.47], [1.88, 18.26, 41.18], [0.0, 17.01, 40.39], [3.75, 14.57, 40.39], [1.88, 15.76, 39.6], [3.75, 18.25, 38.3], [3.75, 15.8, 38.16], [1.88, 14.3, 36.97], [1.88, 16.73, 36.83], [3.75, 14.35, 35.5], [1.88, 17.98, 34.73], [1.87, 15.53, 34.71], [3.75, 16.75, 33.98], [1.87, 14.39, 32.51], [1.88, 16.77, 32.5], [3.75, 15.23, 31.24], [3.75, 17.72, 31.3], [3.75, 2.52, 46.59], [1.87, 1.35, 45.91], [1.87, 3.74, 45.96], [3.75, 0.07, 45.28], [1.88, 2.58, 43.89], [1.88, 0.14, 43.74], [3.75, 3.55, 42.61], [3.75, 1.11, 42.47], [1.88, 3.63, 41.18], [0.0, 2.38, 40.39], [3.75, 19.45, 40.39], [1.88, 1.12, 39.6], [3.75, 3.62, 38.3], [3.75, 1.17, 38.16], [1.88, 19.18, 36.97], [1.88, 2.1, 36.83], [3.75, 19.2, 35.51], [1.88, 3.35, 34.78], [1.87, 0.89, 34.74], [3.75, 2.1, 34.07], [1.88, 19.29, 32.57], [1.87, 2.21, 32.59], [3.75, 0.69, 31.42], [3.75, 3.09, 31.48]], "relaxed_positions_A": [[1.87, 1.08, 7.17], [3.75, 19.5, 8.72], [3.75, 2.17, 10.27], [1.88, 1.08, 13.38], [0.0, 0.0, 14.94], [3.75, 2.17, 16.49], [1.88, 1.08, 19.57], [0.0, 0.0, 21.13], [3.75, 2.17, 22.68], [1.87, 1.22, 25.77], [3.75, 19.41, 27.13], [3.75, 1.81, 29.04], [3.75, 4.33, 7.17], [1.87, 3.25, 8.72], [1.88, 5.42, 10.27], [0.0, 4.34, 13.38], [1.88, 3.25, 14.94], [1.88, 5.42, 16.49], [0.0, 4.34, 19.57], [1.88, 3.25, 21.13], [1.88, 5.42, 22.68], [3.75, 4.55, 26.47], [1.87, 3.13, 27.61], [1.87, 5.17, 29.52], [1.87, 7.59, 7.17], [3.75, 6.5, 8.72], [3.75, 8.67, 10.27], [1.88, 7.59, 13.38], [0.0, 6.5, 14.94], [3.75, 8.67, 16.49], [1.88, 7.59, 19.57], [0.0, 6.5, 21.13], [3.75, 8.67, 22.68], [1.87, 7.48, 26.53], [-0.0, 6.74, 28.29], [3.75, 9.28, 29.24], [3.75, 10.84, 7.17], [1.87, 9.75, 8.72], [1.88, 11.93, 10.27], [3.75, 10.84, 13.38], [1.88, 9.76, 14.94], [1.88, 11.92, 16.49], [3.75, 10.84, 19.57], [1.88, 9.76, 21.13], [1.88, 11.92, 22.68], [3.75, 10.79, 25.74], [1.87, 9.96, 27.39], [1.87, 12.2, 28.75], [1.87, 14.09, 7.17], [3.75, 13.0, 8.72], [3.75, 15.18, 10.27], [1.88, 14.09, 13.38], [0.0, 13.01, 14.94], [0.0, 15.17, 16.49], [1.88, 14.09, 19.57], [0.0, 13.01, 21.13], [0.0, 15.17, 22.68], [1.87, 14.13, 25.56], [3.75, 13.13, 27.13], [3.75, 15.22, 28.82], [3.75, 17.34, 7.17], [1.87, 16.25, 8.72], [1.88, 18.43, 10.27], [3.75, 17.34, 13.38], [1.88, 16.26, 14.94], [1.88, 18.43, 16.49], [3.75, 17.34, 19.57], [1.88, 16.26, 21.13], [1.88, 18.43, 22.68], [3.75, 17.31, 25.58], [1.87, 16.25, 27.17], [1.87, 18.37, 28.71], [3.75, 7.41, 46.61], [1.87, 6.24, 45.93], [1.87, 8.63, 45.98], [3.75, 4.96, 45.3], [1.87, 7.47, 43.91], [1.88, 5.03, 43.76], [3.75, 8.43, 42.63], [3.75, 6.0, 42.49], [1.87, 8.52, 41.2], [-0.0, 7.26, 40.41], [3.75, 4.83, 40.41], [1.87, 6.01, 39.62], [3.75, 8.5, 38.32], [3.75, 6.06, 38.18], [1.87, 4.55, 36.99], [1.87, 6.98, 36.84], [3.75, 4.57, 35.54], [1.87, 8.22, 34.73], [1.87, 5.77, 34.78], [3.75, 6.99, 34.13], [1.87, 4.62, 32.69], [1.87, 6.91, 32.55], [3.75, 5.48, 31.03], [3.75, 7.82, 31.5], [3.75, 12.29, 46.61], [1.87, 11.11, 45.93], [1.87, 13.51, 45.98], [3.75, 9.84, 45.3], [1.87, 12.35, 43.91], [1.88, 9.9, 43.76], [3.75, 13.31, 42.63], [3.75, 10.87, 42.49], [1.87, 13.39, 41.2], [-0.0, 12.14, 40.41], [3.75, 9.7, 40.41], [1.87, 10.89, 39.62], [3.75, 13.38, 38.32], [3.75, 10.93, 38.18], [1.87, 9.43, 36.99], [1.87, 11.86, 36.84], [3.75, 9.46, 35.51], [1.87, 13.11, 34.72], [1.87, 10.66, 34.77], [3.75, 11.85, 34.02], [1.87, 9.47, 32.64], [1.87, 11.86, 32.53], [3.75, 10.28, 31.46], [3.75, 12.77, 31.39], [3.75, 17.16, 46.61], [1.87, 15.99, 45.93], [1.87, 18.39, 45.98], [3.75, 14.72, 45.3], [1.87, 17.23, 43.91], [1.88, 14.78, 43.76], [3.75, 18.19, 42.63], [3.75, 15.75, 42.49], [1.87, 18.27, 41.2], [-0.0, 17.02, 40.41], [3.75, 14.58, 40.41], [1.87, 15.77, 39.62], [3.75, 18.26, 38.32], [3.75, 15.81, 38.18], [1.87, 14.31, 36.99], [1.87, 16.74, 36.84], [3.75, 14.33, 35.5], [1.87, 17.97, 34.73], [1.87, 15.53, 34.73], [3.75, 16.74, 34.01], [1.87, 14.38, 32.56], [1.87, 16.75, 32.51], [3.75, 15.22, 31.28], [3.75, 17.72, 31.38], [3.75, 2.53, 46.61], [1.87, 1.36, 45.93], [1.87, 3.75, 45.98], [3.75, 0.08, 45.3], [1.87, 2.59, 43.91], [1.88, 0.15, 43.76], [3.75, 3.56, 42.63], [3.75, 1.12, 42.49], [1.87, 3.64, 41.2], [-0.0, 2.39, 40.41], [3.75, 19.46, 40.41], [1.87, 1.13, 39.62], [3.75, 3.63, 38.32], [3.75, 1.18, 38.18], [1.87, 19.19, 36.99], [1.87, 2.11, 36.84], [3.75, 19.18, 35.5], [1.87, 3.34, 34.79], [1.87, 0.89, 34.76], [3.75, 2.09, 34.09], [1.87, 19.29, 32.61], [1.87, 2.2, 32.6], [3.75, 0.67, 31.45], [3.75, 3.1, 31.51]], "largest_force_eV_per_A": 0.038}, "notes_on_the_results": {"warnings": ["The Fermi level has reached r²SCAN's own conduction band, whose carriers hold it back, so the barriers are less sure. The edges are read just behind the relaxed atoms."]}, "run_times": ["structure search with the learned potential PET-MAD and D3 (168 atoms): 308 s on 16 vCPUs (AMD EPYC).", "r²SCAN+rVV10 potentials and edges of a bulk crystal in our DFT code (3 atoms): 3 s on 16 vCPUs (AMD EPYC).", "HSE06 band edges of a bulk crystal in our DFT code (3 atoms): 6 s on 16 vCPUs (AMD EPYC).", "r²SCAN+rVV10 relaxation of a slab in our DFT code, 5 runs (72 to 168 atoms): 99 to 5,056 s each on 16 vCPUs (AMD EPYC, Intel Xeon).", "r²SCAN+rVV10 single point of a slab in our DFT code, 2 runs (168 atoms): 485 to 872 s each on 60 vCPUs (AMD EPYC, Intel Xeon).", "r²SCAN+rVV10 single point of a slab in our DFT code, 3 runs (72 to 96 atoms): 189 to 269 s each on 16 vCPUs (AMD EPYC, Intel Xeon)."]}